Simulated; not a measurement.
{"material": "amorphous Si₃₉La₃₄Mg₂₇ oxide", "family": "silicate, aluminate and oxynitride glasses", "design": {"Al": 0, "Mg": 27, "Sr": 0, "La": 34, "Y": 0, "Sc": 0, "Ta": 0, "Ti": 0, "nitrogen": 0}, "nominal_atomic_percent": {"Si": 15.23, "La": 13.28, "Mg": 10.55, "O": 60.94}, "method": "One small cell of this glass, which a learned potential quenched from the melt. r²SCAN in the DFT code relaxed the atoms without spin, in a cell whose volume the potential had set, and HSE06 was run on the result. A gap lies between a cell's highest filled and lowest empty levels at Γ, so tail and defect states count. The formation energy is from the elements' crystals and O₂ and N₂ molecules, with no correction. The quench is many orders of magnitude faster than any real melt's, and the glass has no hydrogen or pores, so a deposited film may be denser or lighter. This composition may crystallise or unmix when it is really melted.", "check_against_measurements": "None of these values has been checked against measurements.", "atoms_in_the_cell": {"La": 10, "Mg": 8, "O": 47, "Si": 12}, "shows_crystalline_order": false, "formation_energy_ev_per_atom": -3.215, "r2scan_gap_ev": 4.507, "hse06_gap_ev": 5.558, "relaxation": {"converged": true, "steps": 8, "energy_change_ev": -0.107, "largest_force_left_ev_per_angstrom": 0.023}, "structure_from_the_learned_potential": {"cubic_cell_side_angstrom": 10.205, "positions_angstrom": {"La": [[5.189, 4.603, 10.002], [9.95, 0.874, 3.072], [4.783, 9.649, 7.541], [9.201, 5.546, 9.599], [2.973, 1.077, 4.84], [0.698, 4.193, 4.406], [9.6, 1.806, 7.105], [1.963, 5.306, 7.356], [6.314, 8.966, 4.144], [4.378, 4.868, 3.819]], "Mg": [[9.396, 7.155, 2.599], [7.635, 4.42, 6.818], [8.548, 9.481, 9.424], [2.994, 7.967, 4.504], [5.849, 2.187, 2.256], [1.546, 0.317, 9.497], [2.002, 5.699, 1.366], [4.338, 3.15, 6.68]], "O": [[3.91, 6.214, 0.98], [7.112, 8.735, 8.308], [7.521, 3.689, 8.673], [5.99, 7.437, 6.372], [2.704, 1.941, 0.309], [3.604, 6.484, 5.744], [6.14, 2.28, 0.257], [0.837, 10.018, 1.076], [1.117, 2.095, 8.669], [8.494, 8.047, 0.553], [3.381, 3.635, 8.526], [2.27, 5.333, 3.243], [7.099, 1.125, 3.537], [1.843, 2.3, 2.831], [7.934, 6.198, 7.66], [0.675, 7.043, 8.336], [7.322, 7.3, 2.724], [4.179, 9.321, 5.264], [10.163, 9.649, 8.297], [7.746, 2.751, 5.776], [9.958, 6.503, 4.557], [9.202, 3.116, 3.223], [4.453, 7.507, 3.165], [8.386, 8.22, 6.013], [8.286, 1.178, 9.194], [8.602, 3.149, 0.719], [6.577, 0.387, 5.935], [3.875, 1.321, 7.0], [0.879, 8.388, 6.067], [5.606, 4.808, 6.37], [4.156, 1.074, 2.516], [0.574, 1.437, 5.162], [2.421, 9.156, 8.2], [5.709, 8.279, 0.939], [3.162, 8.748, 1.1], [4.079, 3.523, 1.81], [0.97, 7.381, 1.648], [5.252, 2.538, 4.813], [1.457, 4.448, 10.022], [1.896, 9.243, 3.394], [10.115, 4.217, 6.911], [6.945, 6.018, 0.282], [9.212, 5.327, 1.855], [2.802, 3.791, 5.592], [9.379, 8.905, 3.845], [6.761, 4.019, 2.487], [4.368, 6.26, 8.239]], "Si": [[1.68, 8.832, 1.825], [7.107, 7.401, 1.111], [6.688, 1.754, 5.041], [4.3, 7.679, 1.544], [9.758, 7.983, 5.137], [4.888, 6.231, 6.732], [7.437, 7.639, 7.202], [8.343, 3.975, 2.154], [7.588, 2.485, 9.788], [2.138, 3.068, 9.437], [3.153, 2.168, 1.884], [1.001, 8.524, 7.74]]}}, "structure_relaxed_by_dft": {"cubic_cell_side_angstrom": 10.205, "positions_angstrom": {"La": [[5.197, 4.631, 10.0], [9.935, 0.88, 3.058], [4.779, 9.664, 7.546], [9.205, 5.537, 9.591], [2.958, 1.064, 4.831], [0.693, 4.181, 4.378], [9.579, 1.823, 7.099], [1.965, 5.303, 7.34], [6.319, 8.981, 4.156], [4.377, 4.862, 3.831]], "Mg": [[9.417, 7.163, 2.616], [7.574, 4.4, 6.805], [8.522, 9.456, 9.394], [3.002, 7.958, 4.498], [5.855, 2.206, 2.277], [1.521, 0.316, 9.501], [2.023, 5.69, 1.381], [4.332, 3.137, 6.662]], "O": [[3.931, 6.224, 1.003], [7.107, 8.685, 8.303], [7.505, 3.651, 8.643], [6.015, 7.416, 6.332], [2.713, 1.906, 0.307], [3.622, 6.488, 5.75], [6.131, 2.311, 0.273], [0.827, 10.001, 1.079], [1.116, 2.102, 8.667], [8.5, 8.072, 0.568], [3.375, 3.641, 8.533], [2.292, 5.348, 3.263], [7.081, 1.11, 3.54], [1.85, 2.3, 2.822], [7.934, 6.155, 7.639], [0.641, 7.043, 8.336], [7.345, 7.301, 2.733], [4.173, 9.31, 5.299], [10.139, 9.658, 8.294], [7.736, 2.76, 5.749], [9.995, 6.517, 4.562], [9.189, 3.107, 3.205], [4.452, 7.567, 3.154], [8.426, 8.203, 6.05], [8.248, 1.152, 9.23], [8.593, 3.195, 0.682], [6.562, 0.41, 5.956], [3.874, 1.316, 7.004], [0.887, 8.405, 6.078], [5.576, 4.795, 6.406], [4.17, 1.086, 2.528], [0.534, 1.46, 5.139], [2.403, 9.146, 8.22], [5.733, 8.276, 0.938], [3.159, 8.755, 1.075], [4.064, 3.532, 1.797], [0.983, 7.366, 1.636], [5.237, 2.533, 4.8], [1.47, 4.429, 10.049], [1.899, 9.221, 3.381], [10.147, 4.202, 6.91], [6.98, 6.018, 0.289], [9.233, 5.333, 1.863], [2.803, 3.79, 5.565], [9.372, 8.915, 3.858], [6.772, 4.027, 2.487], [4.394, 6.302, 8.248]], "Si": [[1.683, 8.822, 1.812], [7.129, 7.402, 1.127], [6.671, 1.758, 5.035], [4.312, 7.706, 1.534], [9.774, 7.995, 5.139], [4.898, 6.244, 6.742], [7.446, 7.603, 7.196], [8.348, 3.988, 2.144], [7.573, 2.48, 9.792], [2.145, 3.052, 9.451], [3.164, 2.166, 1.883], [0.979, 8.531, 7.759]]}}, "run_times": ["a learned potential's quench at 7 K/ps in LAMMPS, 4 melts to a run, 4 runs (397 to 402 atoms): 3,033 to 3,210 s each on 4 vCPUs (AMD EPYC).", "a learned potential's quench of 6 small cells in LAMMPS (77 atoms): 225 s on 4 vCPUs (AMD EPYC).", "r²SCAN relaxation, 6 runs (77 to 82 atoms): 33 to 97 s each on 16 vCPUs (AMD EPYC, Intel Xeon).", "r²SCAN single point, 6 runs (77 to 82 atoms): 6 to 11 s each on 16 vCPUs (AMD EPYC).", "HSE06 single point, 6 runs (77 to 82 atoms): 14 to 22 s each on 16 vCPUs (AMD EPYC)."]}